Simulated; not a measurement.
{"material": "Pmmn Cu₃Sn(001) on P-3m1 Ag₂BaS₂(10-11)", "family": "metals on semiconductors and insulators", "design": {"substrate": "Ag2BaS2", "film": "Cu3Sn", "fit": 1}, "method": "One abrupt interface between two stoichiometric slabs in vacuum, at 0 K, with the film strained to the substrate. Indices are on the axes of each space group's standard setting. Each crystal was relaxed beforehand in r²SCAN+rVV10 in VASP. The learned potential PET-MAD ranked its faces and endings, and with D3 chose the arrangement, and but for magnetic metals and some other magnets set the film's thinning and inner displacements and each slab's far face, which DFT holds as they are. r²SCAN+rVV10 in our DFT code (PAW, 480 eV, dipole correction) relaxed up to 6 Å on each side of the interface, and the same atoms of each slab alone, for up to three pairs of endings. The values are those of the pair with the highest work of separation less the cost of its two cuts, which is the potential's less what the bare slabs gain in DFT. Band edges are those of the unstrained bulk crystals in HSE06, plus any spin–orbit shift from r²SCAN in VASP, lined up by the atoms' potentials in each slab's middle, and followed to the interface along any field there.", "check_against_measurements": {"summary": "The barriers were compared with published measurements on 249 pairs, whatever face was measured and with a pair's two barriers related by its measured gap, and were 0.45 eV off for electrons and 0.53 for holes (root mean square), with the largest misses on wide gaps. Their differences between two substrates under one metal beat predicting none, though for electrons only narrowly without the gaps of over 5 eV, but those between two metals on one substrate didn't: they were 0.44 eV off against 0.38, though 70% of those measured at 0.2 eV or more had the right sign. The works were compared with those of 62 pairs, mostly from liquid drops on ceramics or glass and then raised by 28% (the median by which the solid metals' calculated surface energies exceed their liquids' measured surface tensions), and were 0.76 J/m² too high on average, most of all on nitrides, SiC and diamond, and their differences were worse than predicting none (1.04 against 0.54 J/m²). The dipole is unchecked. Where two metals' barriers were calculated to differ by 0.65 eV or more, the measured difference was typically a third of that, so a ranking of metals is the calculation's, and may not hold in real contacts. The 25 electron barriers that were calculated at 0.6 eV or less, with 1.5 eV or more for holes, were 0.5 eV too low on average. About a fifth of the library was added after this comparison: most of its magnets, ordered alloys and semimetals, every crystal of over 24 atoms, and those with Pr, Nd or a noble gas. Eleven electron barriers with those metals, seven of them Cr's, were then 0.77 eV off, or 0.43 without Cr on BN, which was 2.2 eV too low. Three more were stopped unfinished.", "properties": {"electron barrier": {"bar": "missed, with an error in a change of substrate of 0.63 eV, against a bar of 0.40 and 1.31 for predicting no change", "least_change_taken_as_resolved": "0.65 eV"}, "hole barrier": {"bar": "missed, with an error in a change of substrate of 0.80 eV, against a bar of 0.40 and 1.71 for predicting no change", "least_change_taken_as_resolved": "0.8 eV"}}, "failed": {"a barrier's change between two metals on one substrate": "an error of 0.44 eV, against a bar of 0.40 and 0.38 for predicting no change", "work of separation": "an error in a change of 1.04 J/m², against a bar of 0.45 and 0.54 for predicting no change"}}, "known_limit": "Against measurements of liquid metals on crystals with a gap, this method's works of separation did worse than predicting no change. They are those of ideal, clean faces, and can be many times the measured ones, above all on diamond, SiC and nitrides.", "warnings": ["Nothing tests how far the two crystals would react in time, or whether this interface could be grown. Other faces, endings or oxygen contents can give very different values."], "caution": "Some of these results are doubtful; see the notes after them.", "substrate": {"formula": "Ag2BaS2", "space_group": "P-3m1", "lattice_lengths_A": [4.353, 4.353, 7.203], "face": "(10-11)", "cells_in_the_ending": 1, "outer_planes_before_relaxing": "Ag, BaS at 0.8 Å, S at 1.2 Å, Ag at 1.9 Å", "on_the_relaxed_bare_face": "each element's outermost atom lies at a depth of 0.0 Å for S, 0.2 Å for Ag and 0.3 Å for Ba", "hse06_gap_eV": 1.99, "r2scan_rvv10_gap_without_spin_orbit_coupling_eV": 1.36, "spin_orbit_coupling_included": true, "bare_ionisation_energy_eV": 4.83, "bare_electron_affinity_eV": 2.84}, "film": {"formula": "Cu3Sn", "space_group": "Pmmn", "lattice_lengths_A": [4.282, 5.459, 4.757], "face": "(001)", "cells_in_the_ending": 1, "outer_planes_before_relaxing": "CuSn, Cu₂ at 0.9 Å, Cu₂ at 2.4 Å", "on_the_relaxed_bare_face": "each element's outermost atom lies at a depth of 0.0 Å for Sn and 0.5 Å for Cu", "note": "The lattice lengths are the unstrained crystal's, and the bare levels the strained film's.", "bare_work_function_eV": 4.63}, "fit": "3 cells of Cu₃Sn(001) on 2 of Ag₂BaS₂(10-11), with [100] along [1-210], in 70.8 Å² and 142 atoms; the film is strained by +1.7% and −0.7% in the plane and −0.5% along its normal", "values": {"electron_barrier_eV": 0.8, "hole_barrier_eV": 1.19, "work_of_separation_J_per_m2": 0.89, "shortest_distance_across_A": 2.54, "interface_dipole_eV": 0.99}, "standard_errors": {}, "definitions": {"electron_barrier_eV": "The substrate's conduction edge less the Fermi level.", "hole_barrier_eV": "The Fermi level less the substrate's valence edge.", "work_of_separation_J_per_m2": "The energy to part the interface into two relaxed slabs, with the film still strained.", "shortest_distance_across_A": "The shortest distance between an atom of the substrate and one of the film.", "interface_dipole_eV": "How far joining raises the film's levels against the substrate's, from where a common vacuum level puts them."}, "search": ["the learned potential PET-MAD, with D3's dispersion, relaxed 32 placings, and has a work of separation of 0.97 J/m² for this one", "Ag₂BaS₂ ends, before relaxing and in one cell of its face, in Ag, BaS at 0.8 Å, S at 1.2 Å, Ag at 1.9 Å", "Cu₃Sn ends, before relaxing and in one cell of its face, in CuSn, Cu₂ at 0.9 Å, Cu₂ at 2.4 Å"], "other_endings": [], "bonding": "shortest distance across 2.54 Å (Cu–Ag, the film's atom first); contacts within 1.17 times their covalent radii and 0.7 Å of both atoms' shortest: Cu–Ag 11.3 per nm² at 2.54–3.03 Å, Sn–S 1.4 per nm² at 2.58 Å, Cu–S 1.4 per nm² at 2.72 Å, Sn–Ag 1.4 per nm² at 2.96 Å, Cu–Ba 4.2 per nm² at 3.37–3.81 Å, Sn–Ba 2.8 per nm² at 3.44–4.03 Å", "structure": {"cell_A": [[4.353, 0.0, 0.0], [0.0, 16.259, 0.0], [0.0, 0.0, 50.4]], "symbols": "Ag S Ba S Ag Ag S Ba S Ag Ag S Ba S Ag Ag S Ba S Ag Ag S Ba S Ag Ag S Ba S Ag Ag S Ba S Ag Ag S Ba S Ag Ag S Ba S Ag Ag S Ba S Ag Ag S Ba S Ag Ag S Ba S Ag Ag S Ba S Ag Ag S Ba S Ag Sn Cu Cu Cu Cu Cu Cu Sn Sn Cu Cu Cu Cu Cu Cu Sn Sn Cu Cu Cu Cu Cu Cu Sn Sn Cu Cu Cu Cu Cu Cu Sn Sn Cu Cu Cu Cu Cu Cu Sn Sn Cu Cu Cu Cu Cu Cu Sn Sn Cu Cu Cu Cu Cu Cu Sn Sn Cu Cu Cu Cu Cu Cu Sn Sn Cu Cu Cu Cu Cu Cu Sn", "substrate_atoms": 70, "positions_from_the_learned_potential_A": [[4.35, 2.37, 7.41], [2.18, 3.65, 7.22], [4.35, 5.8, 7.49], [2.17, 7.98, 7.85], [2.18, 1.09, 8.74], [2.18, 3.97, 9.82], [4.35, 5.31, 10.61], [2.17, 7.5, 10.93], [2.18, 1.63, 11.24], [0.0, 2.96, 11.9], [4.35, 5.7, 13.31], [2.18, 7.05, 14.02], [2.18, 1.14, 14.28], [4.35, 3.35, 14.53], [2.18, 4.71, 15.24], [2.18, 7.45, 16.65], [2.18, 0.67, 17.36], [0.0, 2.89, 17.61], [2.18, 5.1, 17.87], [0.0, 6.45, 18.58], [2.18, 1.07, 19.99], [0.0, 2.42, 20.7], [2.18, 4.63, 20.95], [4.35, 6.85, 21.21], [0.0, 0.07, 21.92], [4.35, 2.81, 23.33], [2.13, 4.14, 24.0], [4.27, 6.36, 24.29], [0.1, 0.43, 24.63], [2.29, 1.72, 25.22], [2.19, 4.41, 26.62], [4.18, 5.89, 27.26], [0.24, 16.21, 27.86], [2.42, 2.19, 27.85], [1.03, 4.87, 29.16], [2.18, 10.5, 7.41], [4.35, 11.78, 7.22], [2.18, 13.93, 7.49], [4.35, 16.11, 7.85], [4.35, 9.22, 8.74], [4.35, 12.1, 9.82], [2.18, 13.44, 10.61], [4.35, 15.63, 10.93], [4.35, 9.76, 11.24], [2.18, 11.09, 11.9], [2.18, 13.83, 13.31], [0.0, 15.18, 14.02], [0.0, 9.27, 14.28], [2.18, 11.48, 14.53], [0.0, 12.84, 15.24], [4.35, 15.58, 16.65], [0.0, 8.8, 17.36], [2.18, 11.02, 17.61], [4.35, 13.23, 17.87], [2.18, 14.58, 18.58], [4.35, 9.2, 19.99], [2.18, 10.55, 20.7], [-0.0, 12.76, 20.95], [2.18, 14.98, 21.21], [2.18, 8.2, 21.92], [2.18, 10.94, 23.33], [0.05, 12.28, 24.01], [2.26, 14.48, 24.34], [2.08, 8.59, 24.58], [4.24, 9.93, 25.27], [0.13, 12.69, 26.67], [2.33, 13.96, 27.37], [1.85, 8.14, 27.67], [3.98, 10.38, 27.89], [1.66, 11.53, 28.89], [1.17, 16.07, 43.18], [1.17, 13.35, 42.79], [3.35, 12.02, 42.27], [3.35, 14.69, 42.27], [1.17, 11.95, 40.74], [1.17, 14.75, 40.74], [3.35, 16.07, 40.12], [3.35, 13.36, 39.91], [1.17, 16.07, 38.4], [1.17, 13.36, 38.23], [3.35, 12.01, 37.54], [3.35, 14.7, 37.54], [1.17, 11.99, 36.05], [1.17, 14.72, 36.04], [3.33, 16.05, 35.38], [3.34, 13.33, 35.22], [1.13, 16.08, 33.68], [1.16, 13.38, 33.53], [3.39, 12.04, 32.78], [3.31, 14.64, 32.9], [1.2, 12.08, 31.38], [1.12, 14.78, 31.33], [3.26, 16.09, 30.91], [3.31, 13.44, 30.37], [1.17, 10.65, 43.18], [1.17, 7.93, 42.79], [3.35, 6.6, 42.27], [3.35, 9.27, 42.27], [1.17, 6.54, 40.74], [1.17, 9.33, 40.74], [3.35, 10.65, 40.12], [3.35, 7.94, 39.91], [1.17, 10.65, 38.4], [1.17, 7.94, 38.23], [3.35, 6.59, 37.54], [3.35, 9.28, 37.54], [1.17, 6.57, 36.05], [1.17, 9.3, 36.04], [3.37, 10.64, 35.34], [3.35, 7.95, 35.2], [1.22, 10.69, 33.69], [1.21, 7.96, 33.39], [3.38, 6.58, 32.92], [3.43, 9.38, 32.83], [1.25, 6.49, 31.33], [1.35, 9.44, 31.26], [3.58, 10.67, 30.51], [3.51, 7.92, 30.65], [1.17, 5.23, 43.18], [1.17, 2.52, 42.79], [3.35, 1.18, 42.27], [3.35, 3.85, 42.27], [1.17, 1.12, 40.74], [1.17, 3.92, 40.74], [3.35, 5.23, 40.12], [3.35, 2.52, 39.91], [1.17, 5.23, 38.4], [1.17, 2.52, 38.23], [3.35, 1.17, 37.54], [3.35, 3.86, 37.54], [1.17, 1.15, 36.05], [1.17, 3.88, 36.04], [3.36, 5.25, 35.36], [3.34, 2.52, 35.26], [1.19, 5.21, 33.7], [1.14, 2.5, 33.59], [3.29, 1.25, 32.9], [3.35, 3.81, 32.92], [1.09, 1.15, 31.34], [1.15, 3.76, 31.44], [3.29, 5.16, 30.79], [3.25, 2.51, 30.31]], "relaxed_positions_A": [[4.35, 2.37, 7.41], [2.18, 3.65, 7.22], [4.35, 5.8, 7.49], [2.17, 7.98, 7.85], [2.18, 1.09, 8.74], [2.18, 3.97, 9.82], [4.35, 5.31, 10.61], [2.17, 7.5, 10.93], [2.18, 1.63, 11.24], [0.0, 2.96, 11.9], [4.35, 5.7, 13.31], [2.18, 7.05, 14.02], [2.18, 1.14, 14.28], [4.35, 3.35, 14.53], [2.18, 4.71, 15.24], [2.18, 7.45, 16.65], [2.18, 0.67, 17.36], [0.0, 2.89, 17.61], [2.18, 5.1, 17.87], [0.0, 6.45, 18.58], [2.18, 1.07, 19.99], [0.0, 2.42, 20.7], [2.18, 4.63, 20.95], [4.35, 6.85, 21.21], [0.0, 0.07, 21.92], [4.35, 2.81, 23.33], [2.13, 4.14, 24.01], [4.28, 6.38, 24.27], [0.12, 0.45, 24.65], [2.31, 1.75, 25.17], [2.14, 4.4, 26.59], [4.14, 5.88, 27.25], [0.33, 16.25, 27.86], [2.5, 2.21, 27.86], [1.08, 4.93, 29.14], [2.18, 10.5, 7.41], [4.35, 11.78, 7.22], [2.18, 13.93, 7.49], [4.35, 16.11, 7.85], [4.35, 9.22, 8.74], [4.35, 12.1, 9.82], [2.18, 13.44, 10.61], [4.35, 15.63, 10.93], [4.35, 9.76, 11.24], [2.18, 11.09, 11.9], [2.18, 13.83, 13.31], [0.0, 15.18, 14.02], [0.0, 9.27, 14.28], [2.18, 11.48, 14.53], [0.0, 12.84, 15.24], [4.35, 15.58, 16.65], [0.0, 8.8, 17.36], [2.18, 11.02, 17.61], [4.35, 13.23, 17.87], [2.18, 14.58, 18.58], [4.35, 9.2, 19.99], [2.18, 10.55, 20.7], [0.0, 12.76, 20.95], [2.18, 14.98, 21.21], [2.18, 8.2, 21.92], [2.18, 10.94, 23.33], [0.08, 12.3, 24.04], [2.28, 14.5, 24.35], [2.07, 8.59, 24.57], [4.22, 9.96, 25.23], [0.28, 12.67, 26.7], [2.44, 13.94, 27.43], [1.82, 8.13, 27.66], [3.94, 10.38, 27.84], [1.63, 11.39, 28.94], [1.16, 16.08, 43.18], [1.17, 13.37, 42.79], [3.34, 12.03, 42.28], [3.34, 14.71, 42.27], [1.16, 11.97, 40.74], [1.16, 14.77, 40.74], [3.34, 16.08, 40.13], [3.34, 13.37, 39.91], [1.17, 16.08, 38.4], [1.16, 13.37, 38.23], [3.34, 12.03, 37.54], [3.34, 14.72, 37.54], [1.17, 12.01, 36.05], [1.16, 14.74, 36.05], [3.33, 16.07, 35.4], [3.34, 13.35, 35.21], [1.1, 16.08, 33.65], [1.14, 13.4, 33.53], [3.37, 12.06, 32.74], [3.27, 14.65, 32.88], [1.16, 12.14, 31.37], [1.05, 14.78, 31.3], [3.2, 16.09, 30.89], [3.24, 13.47, 30.3], [1.16, 10.66, 43.18], [1.17, 7.95, 42.79], [3.34, 6.61, 42.28], [3.34, 9.29, 42.27], [1.16, 6.55, 40.74], [1.16, 9.35, 40.74], [3.34, 10.66, 40.13], [3.34, 7.95, 39.91], [1.17, 10.66, 38.4], [1.16, 7.95, 38.23], [3.34, 6.61, 37.54], [3.34, 9.3, 37.54], [1.17, 6.59, 36.05], [1.16, 9.32, 36.05], [3.37, 10.65, 35.37], [3.35, 7.97, 35.18], [1.22, 10.7, 33.68], [1.21, 7.97, 33.38], [3.37, 6.56, 32.9], [3.42, 9.43, 32.82], [1.24, 6.5, 31.3], [1.34, 9.46, 31.26], [3.59, 10.69, 30.52], [3.49, 7.94, 30.66], [1.16, 5.24, 43.18], [1.17, 2.53, 42.79], [3.34, 1.19, 42.28], [3.34, 3.87, 42.27], [1.16, 1.13, 40.74], [1.16, 3.93, 40.74], [3.34, 5.24, 40.13], [3.34, 2.53, 39.91], [1.17, 5.24, 38.4], [1.16, 2.53, 38.23], [3.34, 1.19, 37.54], [3.34, 3.88, 37.54], [1.17, 1.17, 36.05], [1.16, 3.9, 36.05], [3.35, 5.27, 35.38], [3.33, 2.54, 35.23], [1.17, 5.22, 33.68], [1.13, 2.51, 33.57], [3.26, 1.23, 32.88], [3.32, 3.82, 32.86], [1.03, 1.17, 31.33], [1.12, 3.78, 31.4], [3.31, 5.18, 30.75], [3.21, 2.5, 30.33]], "largest_force_eV_per_A": 0.056}, "notes_on_the_results": {"warnings": ["The joined cell has rearranged, moving an atom of Ag in Ag₂BaS₂ by 1.8 Å, and another search could end elsewhere."]}, "run_times": ["structure search with the learned potential PET-MAD and D3 (142 atoms): 172 s on 16 vCPUs (AMD EPYC).", "r²SCAN+rVV10 potentials and edges of a bulk crystal in our DFT code (5 atoms): 6 s on 16 vCPUs (AMD EPYC).", "HSE06 band edges of a bulk crystal in our DFT code (5 atoms): 7 s on 16 vCPUs (AMD EPYC).", "r²SCAN+rVV10 relaxation of a slab in our DFT code, 3 runs (70 to 142 atoms): 119 to 890 s each on 16 vCPUs (Intel Xeon).", "r²SCAN+rVV10 single point of a slab in our DFT code, 3 runs (70 to 142 atoms): 106 to 560 s each on 16 vCPUs (Intel Xeon)."]}